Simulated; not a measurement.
{"formula": "Fr6I5Br", "space_group": "C2/m", "property": "Bader charges", "method": {"name": "r²SCAN+rVV10, with Bader's analysis of the density", "program": "our DFT code", "known_error": "In our tests on over 100 crystals, our DFT code's and VASP's mean charges of an element differed by 0.01 e in the median, and by about 0.3 e at most, in perchlorates, where our DFT code's match a calculation with all the electrons."}, "notes": ["A Bader charge is not an oxidation state: in a salt it's usually smaller, and in an alloy it also counts how the atoms share the space.", "Our own script averages the atoms' charges, and gives any maximum of the density on a bond between two like atoms of a non-metal or metalloid to those atoms.", "The values leave out spin–orbit coupling.", "The remaining notes are on the crystal's structure and ground state.", "Nearly all the compounds of Fr from which the hull is built are copies of like elements' compounds, so a missing competing phase is likelier than usual.", "The gap of a halide in r²SCAN+rVV10 is typically 25 to 35% too narrow, by our tests.", "With spin–orbit coupling a gap in r²SCAN+rVV10 is usually too narrow, so it needn't be nearer the real one than the gap without."], "structure": {"cell": {"a": 9.486, "b": 16.432, "c": 9.483, "beta": 109.53}, "sites": [["Fr", "4i", 0.2613, 0, 0.7469], ["Fr", "8j", 0.2412, 0.339, 0.7422], ["I", "2a", 0, 0, 0], ["I", "4g", 0, 0.3278, 0], ["I", "4h", 0, 0.1651, 0.5], ["Br", "2d", 0, 0.5, 0.5]], "relaxed_in": "r²SCAN+rVV10", "starting_structure": "a guess, made by putting other elements into another crystal's structure, with its cell estimated from like compounds, by learned potentials and a fit to DFT's volumes"}, "values": {"mean_charges_e": {"Fr": 0.82, "I": -0.82, "Br": -0.85}, "mean_basin_volumes_Å3": {"Fr": 47.6, "I": 63.5, "Br": 50.5}}, "ground_state": {"method": "r²SCAN+rVV10", "program": "our DFT code", "energy_above_hull_meV_per_atom": 60, "magnetic_order": "none"}, "notes_on_the_results": {"notes": ["The basins leave out 6% of the cell, where the density is under 0.001 electrons per bohr³."]}, "run_times": {"this_property": ["Our DFT code, r²SCAN+rVV10 single point with Bader charges (12 atoms, 4×4×4 k-mesh): 34 s on 16 vCPUs (Intel Xeon)."]}}